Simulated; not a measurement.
{"formula": "YNi2In2", "space_group": "P4/nmm", "property": "Bader charges", "method": {"name": "r²SCAN, with Bader's analysis of the density", "program": "our DFT code", "known_error": "In our tests on over 100 crystals, our DFT code's and VASP's mean charges of an element differed by 0.01 e in the median, and by about 0.3 e at most, in perchlorates, where our DFT code's match a calculation with all the electrons."}, "notes": ["Sites are numbered by element in the order of the structure's list, and are given only where an element's atoms differ by 0.05 e or more.", "A Bader charge is not an oxidation state: in a salt it's usually smaller, and in an alloy it also counts how the atoms share the space.", "Our own script averages the atoms' charges, and gives any maximum of the density on a bond between two like atoms of a non-metal or metalloid to those atoms.", "Electrons between the atoms, as in an electride, count as an atom's unless the density has a maximum there."], "structure": {"origin_choice": 2, "cell": {"a": 4.411, "c": 9.913}, "sites": [["Y", "2c", 0.25, 0.25, 0.2334], ["Ni", "2a", 0.75, 0.25, 0], ["Ni", "2c", 0.25, 0.25, 0.6309], ["In", "2b", 0.75, 0.25, 0.5], ["In", "2c", 0.25, 0.25, 0.8777]], "relaxed_in": "r²SCAN", "starting_structure": "a guess, made by putting other elements into a known structure and scaling its cell"}, "values": {"mean_charges_e": {"Y": 1.74, "Ni": -0.72, "In": -0.15}, "charges_of_unlike_sites_e": {"Ni1": -0.65, "Ni2": -0.78, "In1": -0.08, "In2": -0.22}, "mean_basin_volumes_Å3": {"Y": 17.1, "Ni": 17.8, "In": 21.9}}, "ground_state": {"method": "r²SCAN", "program": "our DFT code", "energy_above_hull_meV_per_atom": 129, "magnetic_order": "none"}, "run_times": {"this_property": ["Our DFT code, r²SCAN single point with Bader charges (10 atoms, 486 k-points): 33 s on 4 vCPUs (AMD EPYC)."]}}